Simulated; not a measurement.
{"material": "Fddd RuAl₂(001) on P-3m1 SrMg₂Sb₂(0001)", "family": "junctions of semiconductors and insulators", "design": {"substrate": "SrMg2Sb2", "film": "RuAl2", "fit": 1}, "method": "One abrupt interface between two stoichiometric slabs in vacuum, at 0 K, with the film strained to the substrate. Indices are on the axes of each space group's standard setting. Each crystal was relaxed beforehand in r²SCAN+rVV10 in VASP. The learned potential PET-MAD ranked its faces and endings, and with D3 chose the arrangement, and but for magnetic metals and some other magnets set the film's thinning and inner displacements and each slab's far face, which DFT holds as they are. r²SCAN+rVV10 in our DFT code (PAW, 480 eV, dipole correction) relaxed up to 6 Å on each side of the interface, and the same atoms of each slab alone, for up to three pairs of endings. The values are those of the pair with the highest work of separation less the cost of its two cuts, which is the potential's less what the bare slabs gain in DFT. Band edges are those of the unstrained bulk crystals in HSE06, plus any spin–orbit shift from r²SCAN in VASP, lined up by the atoms' potentials in each slab's middle, and followed to the interface along any field there.", "check_against_measurements": {"summary": "The valence offsets were compared with published measurements on 103 pairs, whatever face was measured, and the conduction offsets on 40, many of them derived from measured gaps. They were 0.91 and 0.93 eV off (root mean square). Half of the valence offsets were within 0.38 eV, but 19 missed by over 1 eV, and the worst by 3.9 eV. Sorted afterwards, those with a face that is said to be made neutral by a partly filled plane, or with a warning of a field, did no better than predicting no change, and those with a gap of over 6 eV were about 1.2 eV off. The work and the dipole are unchecked. About a fifth of the library was added after this comparison: most of its magnets, ordered alloys and semimetals, every crystal of over 24 atoms, and those with Pr, Nd or a noble gas.", "properties": {"valence offset": {"bar": "missed, with a mean error in a change of 0.92 eV, against a bar of 0.35 and 1.76 for predicting no change", "least_change_taken_as_resolved": "0.95 eV"}, "conduction offset": {"bar": "missed, with a mean error in a change of 0.70 eV, against a bar of 0.35 and 1.42 for predicting no change", "least_change_taken_as_resolved": "0.95 eV"}}}, "warnings": ["Nothing tests how far the two crystals would react in time, or whether this interface could be grown. Other faces, endings or oxygen contents can give very different values."], "caution": "Some of these results are doubtful; see the notes after them.", "substrate": {"formula": "SrMg2Sb2", "space_group": "P-3m1", "lattice_lengths_A": [4.714, 4.714, 7.824], "face": "(0001)", "cells_in_the_ending": 1, "outer_planes_before_relaxing": "Mg, Sb at 0.9 Å, Sr at 2.9 Å", "on_the_relaxed_bare_face": "each element's outermost atom lies at a depth of 0.0 Å for Mg, 0.6 Å for Sb and 2.7 Å for Sr", "hse06_gap_eV": 1.29, "r2scan_rvv10_gap_without_spin_orbit_coupling_eV": 1.3, "spin_orbit_coupling_included": true, "bare_ionisation_energy_eV": 4.08, "bare_electron_affinity_eV": 2.78}, "film": {"formula": "RuAl2", "space_group": "Fddd", "lattice_lengths_A": [4.699, 7.963, 8.772], "face": "(001)", "cells_in_the_ending": 1, "outer_planes_before_relaxing": "RuAl₂, RuAl₂ at 2.2 Å", "on_the_relaxed_bare_face": "each element's outermost atom lies at a depth of 0.0 Å for Al and 0.1 Å for Ru", "note": "The lattice lengths are the unstrained crystal's, and the bare levels the strained film's.", "hse06_gap_eV": 0.59, "r2scan_rvv10_gap_without_spin_orbit_coupling_eV": 0.18, "spin_orbit_coupling_included": true, "bare_ionisation_energy_eV": 4.39, "bare_electron_affinity_eV": 3.8}, "fit": "1 cell of RuAl₂(001) on 1 of SrMg₂Sb₂(0001), with [1-10] along [11-20], in 19.2 Å² and 48 atoms; the film is strained by +2.5% and +0.3% in the plane and −0.3% along its normal", "values": {"valence_offset_eV": 1.27, "conduction_offset_eV": 0.57, "work_of_separation_J_per_m2": 1.56, "shortest_distance_across_A": 2.69, "interface_dipole_eV": 1.59, "alignment": "staggered (type II), with the lower conduction edge in SrMg₂Sb₂ and the higher valence edge in RuAl₂"}, "standard_errors": {"valence_offset_eV": 0.2, "conduction_offset_eV": 0.2, "interface_dipole_eV": 0.2}, "definitions": {"valence_offset_eV": "The film's valence edge less the substrate's.", "conduction_offset_eV": "The film's conduction edge less the substrate's.", "work_of_separation_J_per_m2": "The energy to part the interface into two relaxed slabs, with the film still strained.", "shortest_distance_across_A": "The shortest distance between an atom of the substrate and one of the film.", "interface_dipole_eV": "How far joining raises the film's levels against the substrate's, from where a common vacuum level puts them.", "standard_errors": "Rough allowances for tied endings, a field in a slab, charge in r²SCAN's bands or a semimetal's gap on the k-mesh. They aren't statistical, and leave out the method's own error."}, "search": ["the learned potential PET-MAD, with D3's dispersion, relaxed 32 placings, and has a work of separation of 1.60 J/m² for this one", "SrMg₂Sb₂ ends, before relaxing and in one cell of its face, in Mg, Sb at 0.9 Å, Sr at 2.9 Å", "RuAl₂ ends, before relaxing and in one cell of its face, in RuAl₂, RuAl₂ at 2.2 Å"], "other_endings": [], "bonding": "shortest distance across 2.69 Å (Ru–Mg, the film's atom first); contacts within 1.17 times their covalent radii and 0.7 Å of both atoms' shortest: Ru–Mg 5.2 per nm² at 2.69 Å, Al–Mg 5.2 per nm² at 2.74 Å, Ru–Sb 5.2 per nm² at 3.05 Å", "structure": {"cell_A": [[4.714, 0.0, 0.0], [-2.357, 4.082, 0.0], [0.0, 0.0, 60.48]], "symbols": "Mg Sb Sr Sb Mg Mg Sb Sr Sb Mg Mg Sb Sr Sb Mg Ru Al Al Ru Al Al Ru Al Al Ru Al Al Ru Al Al Ru Al Al Ru Al Al Ru Al Al Ru Al Al Ru Al Al Ru Al Al", "substrate_atoms": 15, "positions_from_the_learned_potential_A": [[2.35, 1.36, 7.75], [-0.0, 2.72, 8.31], [0.0, 0.0, 10.41], [2.36, 1.36, 12.4], [-0.0, 2.72, 13.3], [2.36, 1.36, 15.3], [-0.0, 2.72, 16.2], [0.0, 0.0, 18.21], [2.36, 1.36, 20.23], [-0.0, 2.72, 21.13], [2.36, 1.36, 23.13], [-0.0, 2.72, 24.03], [-0.0, 0.01, 25.96], [2.36, 1.36, 28.06], [-0.0, 2.78, 28.56], [-1.08, 2.2, 52.54], [1.27, 3.52, 52.73], [1.27, 0.88, 52.73], [1.27, 2.2, 50.41], [3.59, 0.85, 50.48], [-1.06, 3.56, 50.48], [2.45, 0.16, 48.26], [0.12, 1.5, 48.29], [2.42, 2.9, 48.29], [0.09, 0.16, 46.11], [0.06, 2.9, 46.11], [2.48, 1.5, 46.11], [-1.09, 2.2, 43.92], [1.3, 3.54, 43.92], [1.24, 0.86, 43.92], [1.26, 2.2, 41.74], [3.59, 0.86, 41.74], [-1.06, 3.54, 41.74], [2.45, 0.16, 39.55], [0.12, 1.5, 39.55], [2.41, 2.9, 39.55], [0.09, 0.16, 37.37], [0.06, 2.9, 37.36], [2.48, 1.5, 37.37], [-1.09, 2.21, 35.2], [1.3, 3.53, 35.21], [1.24, 0.85, 35.17], [1.28, 2.22, 33.03], [3.55, 0.84, 33.06], [-1.08, 3.52, 32.96], [2.46, 0.15, 30.84], [0.12, 1.46, 30.96], [2.41, 2.86, 30.69]], "relaxed_positions_A": [[2.35, 1.36, 7.75], [-0.0, 2.72, 8.31], [0.0, 0.0, 10.41], [2.36, 1.36, 12.4], [0.0, 2.72, 13.3], [2.36, 1.36, 15.3], [0.0, 2.72, 16.2], [0.0, 0.0, 18.21], [2.36, 1.36, 20.23], [0.0, 2.72, 21.13], [2.36, 1.36, 23.13], [0.0, 2.72, 24.03], [-0.01, 0.0, 26.01], [2.34, 1.36, 28.07], [-0.02, 2.79, 28.59], [-1.07, 2.22, 52.57], [1.29, 3.54, 52.76], [1.29, 0.9, 52.76], [1.29, 2.22, 50.44], [3.61, 0.87, 50.51], [-1.04, 3.58, 50.52], [2.46, 0.18, 48.29], [0.14, 1.52, 48.32], [2.43, 2.92, 48.32], [0.1, 0.18, 46.14], [0.07, 2.92, 46.14], [2.49, 1.52, 46.14], [-1.07, 2.22, 43.95], [1.31, 3.56, 43.95], [1.25, 0.88, 43.95], [1.28, 2.22, 41.77], [3.61, 0.88, 41.77], [-1.04, 3.56, 41.77], [2.46, 0.18, 39.58], [0.14, 1.52, 39.58], [2.43, 2.92, 39.58], [0.1, 0.18, 37.4], [0.07, 2.92, 37.4], [2.49, 1.52, 37.4], [-1.08, 2.23, 35.22], [1.32, 3.55, 35.24], [1.25, 0.87, 35.2], [1.29, 2.24, 33.04], [3.55, 0.86, 33.08], [-1.1, 3.55, 32.99], [2.48, 0.14, 30.86], [0.13, 1.45, 30.97], [2.42, 2.86, 30.74]], "largest_force_eV_per_A": 0.011}, "notes_on_the_results": {"warnings": ["The slab of RuAl₂ carries a field, by which its levels are put 0.24 eV lower at the interface than in its middle. The values are less sure for that.", "Alone, the slab of RuAl₂ has states deep in its gap, as a face that isn't fully reconstructed does. Its bare levels, the dipole and the work may therefore be far from a real surface's, and so may the line-up where the crystals hardly bond.", "In r²SCAN's narrower gaps the two crystals' bands overlap, so charge that passes between them may make the offsets too small."]}, "run_times": ["structure search with the learned potential PET-MAD and D3 (48 atoms): 101 s on 16 vCPUs (AMD EPYC).", "r²SCAN+rVV10 potentials and edges of a bulk crystal in our DFT code, 2 runs (5 to 6 atoms): 6 s each on 16 vCPUs (AMD EPYC).", "HSE06 band edges of a bulk crystal in our DFT code, 2 runs (5 to 6 atoms): 12 s each on 16 vCPUs (AMD EPYC, Intel Xeon).", "r²SCAN+rVV10 relaxation of a slab in our DFT code, 3 runs (15 to 48 atoms): 9 to 91 s each on 16 vCPUs (AMD EPYC).", "r²SCAN+rVV10 single point of a slab in our DFT code, 3 runs (15 to 48 atoms): 9 to 57 s each on 16 vCPUs (AMD EPYC)."]}